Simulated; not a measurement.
{"material": "Fd-3m Ge(111) on I-42d AgAlSe₂(110)", "family": "junctions of semiconductors and insulators", "design": {"substrate": "AgAlSe2", "film": "Ge", "fit": 1}, "method": "One abrupt interface between two stoichiometric slabs in vacuum, at 0 K, with the film strained to the substrate. Indices are on the axes of each space group's standard setting. Each crystal was relaxed beforehand in r²SCAN+rVV10 in VASP. The learned potential PET-MAD ranked its faces and endings, and with D3 chose the arrangement, and but for magnetic metals and some other magnets set the film's thinning and inner displacements and each slab's far face, which DFT holds as they are. r²SCAN+rVV10 in our DFT code (PAW, 480 eV, dipole correction) relaxed up to 6 Å on each side of the interface, and the same atoms of each slab alone, for up to three pairs of endings. The values are those of the pair with the highest work of separation less the cost of its two cuts, which is the potential's less what the bare slabs gain in DFT. Band edges are those of the unstrained bulk crystals in HSE06, plus any spin–orbit shift from r²SCAN in VASP, lined up by the atoms' potentials in each slab's middle, and followed to the interface along any field there.", "check_against_measurements": {"summary": "The valence offsets were compared with published measurements on 103 pairs, whatever face was measured, and the conduction offsets on 40, many of them derived from measured gaps. They were 0.91 and 0.93 eV off (root mean square). Half of the valence offsets were within 0.38 eV, but 19 missed by over 1 eV, and the worst by 3.9 eV. Sorted afterwards, those with a face that is said to be made neutral by a partly filled plane, or with a warning of a field, did no better than predicting no change, and those with a gap of over 6 eV were about 1.2 eV off. The work and the dipole are unchecked. About a fifth of the library was added after this comparison: most of its magnets, ordered alloys and semimetals, every crystal of over 24 atoms, and those with Pr, Nd or a noble gas.", "properties": {"valence offset": {"bar": "missed, with a mean error in a change of 0.92 eV, against a bar of 0.35 and 1.76 for predicting no change", "least_change_taken_as_resolved": "0.95 eV"}, "conduction offset": {"bar": "missed, with a mean error in a change of 0.70 eV, against a bar of 0.35 and 1.42 for predicting no change", "least_change_taken_as_resolved": "0.95 eV"}}}, "known_limit": "Our DFT code often warns that a k-mesh, which is shifted off Γ, lacks the crystal's symmetry. For 107 bulk crystals with that warning, the HSE06 gaps were within 0.1 eV of VASP's. Its effect on the slabs is untested.", "warnings": ["Nothing tests how far the two crystals would react in time, or whether this interface could be grown. Other faces, endings or oxygen contents can give very different values."], "caution": "Some of these results are doubtful; see the notes after them.", "substrate": {"formula": "AgAlSe2", "space_group": "I-42d", "lattice_lengths_A": [5.976, 5.976, 10.875], "face": "(110)", "cells_in_the_ending": 1, "outer_planes_before_relaxing": "AgAlSe, Se at 0.3 Å, AgAlSe at 2.2 Å, Se at 2.4 Å", "on_the_relaxed_bare_face": "each element's outermost atom lies at a depth of 0.0 Å for Se, 1.1 Å for Ag and 1.1 Å for Al", "hse06_gap_eV": 2.31, "r2scan_rvv10_gap_without_spin_orbit_coupling_eV": 1.78, "spin_orbit_coupling_included": true, "bare_ionisation_energy_eV": 6.35, "bare_electron_affinity_eV": 4.04}, "film": {"formula": "Ge", "space_group": "Fd-3m", "lattice_lengths_A": [5.658, 5.658, 5.658], "face": "(111)", "cells_in_the_ending": 1, "outer_planes_before_relaxing": "Ge, Ge at 0.8 Å", "note": "The lattice lengths are the unstrained crystal's, and the bare levels the strained film's.", "hse06_gap_eV": 0.67, "r2scan_rvv10_gap_without_spin_orbit_coupling_eV": 0.44, "spin_orbit_coupling_included": true, "bare_ionisation_energy_eV": 4.95, "bare_electron_affinity_eV": 4.28}, "fit": "7 cells of Ge(111) on 2 of AgAlSe₂(110), with [1-21] along [1-11], in 91.9 Å² and 177 atoms; the film is strained by −0.6% and −4.7% in the plane and +1.5% along its normal", "values": {"valence_offset_eV": 1.32, "conduction_offset_eV": -0.32, "work_of_separation_J_per_m2": 1.04, "shortest_distance_across_A": 2.43, "interface_dipole_eV": -0.08, "alignment": "straddling (type I), with the lower conduction edge in Ge and the higher valence edge in Ge"}, "standard_errors": {}, "definitions": {"valence_offset_eV": "The film's valence edge less the substrate's.", "conduction_offset_eV": "The film's conduction edge less the substrate's.", "work_of_separation_J_per_m2": "The energy to part the interface into two relaxed slabs, with the film still strained.", "shortest_distance_across_A": "The shortest distance between an atom of the substrate and one of the film.", "interface_dipole_eV": "How far joining raises the film's levels against the substrate's, from where a common vacuum level puts them."}, "search": ["the learned potential PET-MAD, with D3's dispersion, relaxed 32 placings, and has a work of separation of 0.97 J/m² for this one", "AgAlSe₂ ends, before relaxing and in one cell of its face, in AgAlSe, Se at 0.3 Å, AgAlSe at 2.2 Å, Se at 2.4 Å", "Ge ends, before relaxing and in one cell of its face, in Ge, Ge at 0.8 Å", "the far face of Ge, away from the interface, is capped with hydrogen, which the count of atoms includes"], "other_endings": [], "bonding": "shortest distance across 2.43 Å (Ge–Al, the film's atom first); contacts within 1.17 times their covalent radii and 0.7 Å of both atoms' shortest: Ge–Al 2.2 per nm² at 2.43–2.49 Å, Ge–Se 3.3 per nm² at 2.44–2.63 Å, Ge–Ag 2.2 per nm² at 2.51–2.53 Å", "structure": {"cell_A": [[6.887, 0.0, 0.0], [-3.401, 13.347, 0.0], [0.0, 0.0, 56.0]], "symbols": "Se Ag Al Se Se Ag Al Se Se Ag Al Se Se Ag Al Se Se Ag Al Se Se Ag Al Se Se Ag Al Se Se Ag Al Se Se Ag Al Se Se Ag Al Se Se Ag Al Se Se Ag Al Se Se Ag Al Se Se Ag Al Se Se Ag Al Se Se Ag Al Se Se Ag Al Se Se Ag Al Se Ge Ge Ge Ge Ge Ge Ge Ge Ge Ge Ge Ge Ge Ge H Ge Ge Ge Ge Ge Ge Ge Ge Ge Ge Ge Ge Ge Ge H Ge Ge Ge Ge Ge Ge Ge Ge Ge Ge Ge Ge Ge Ge H Ge Ge Ge Ge Ge Ge Ge Ge Ge Ge Ge Ge Ge Ge H Ge Ge Ge Ge Ge Ge Ge Ge Ge Ge Ge Ge Ge Ge H Ge Ge Ge Ge Ge Ge Ge Ge Ge Ge Ge Ge Ge Ge H Ge Ge Ge Ge Ge Ge Ge Ge Ge Ge Ge Ge Ge Ge H", "substrate_atoms": 72, "positions_from_the_learned_potential_A": [[0.32, 2.67, 6.96], [6.6, 0.43, 8.07], [2.09, 3.53, 8.11], [2.6, 5.79, 7.64], [3.68, 2.46, 9.5], [-0.52, 3.2, 9.38], [3.42, 0.07, 9.62], [-0.51, 5.88, 9.85], [2.89, 5.98, 11.59], [2.58, 3.35, 11.75], [3.47, 13.34, 11.75], [0.11, 2.38, 11.87], [-0.72, 5.72, 13.7], [3.44, 0.0, 13.85], [-0.85, 3.34, 13.85], [3.76, 2.62, 14.01], [0.32, 2.62, 15.81], [0.0, 0.0, 15.97], [2.59, 3.34, 15.97], [2.72, 5.72, 16.12], [3.57, 2.38, 17.93], [-0.85, 3.34, 18.08], [3.44, -0.0, 18.08], [-0.53, 5.96, 18.23], [2.86, 6.0, 20.07], [2.44, 3.36, 20.09], [-3.38, 13.3, 20.21], [0.02, 2.34, 20.29], [-0.74, 5.75, 22.12], [3.59, 0.33, 22.2], [5.88, 3.36, 22.2], [3.54, 2.92, 22.46], [0.1, 2.47, 24.03], [-2.75, 13.16, 24.45], [2.18, 3.51, 24.4], [2.12, 5.95, 24.5], [-1.38, 9.34, 6.96], [4.9, 7.11, 8.07], [0.39, 10.2, 8.11], [0.9, 12.47, 7.64], [1.98, 9.13, 9.5], [-2.22, 9.88, 9.38], [1.72, 6.74, 9.62], [-2.21, 12.56, 9.85], [1.19, 12.65, 11.59], [0.88, 10.02, 11.75], [5.17, 6.67, 11.75], [-1.59, 9.06, 11.87], [-2.42, 12.39, 13.7], [1.74, 6.67, 13.85], [-2.55, 10.01, 13.85], [2.06, 9.3, 14.01], [-1.38, 9.3, 15.81], [-1.7, 6.67, 15.97], [0.89, 10.01, 15.97], [1.02, 12.39, 16.12], [1.87, 9.05, 17.93], [-2.55, 10.01, 18.08], [1.74, 6.67, 18.08], [-2.23, 12.63, 18.23], [1.24, 12.56, 20.04], [1.03, 9.88, 20.32], [5.16, 6.7, 20.17], [-1.5, 9.07, 20.37], [-2.11, 12.38, 22.03], [1.54, 7.13, 22.05], [-2.3, 10.04, 22.42], [2.27, 9.56, 22.66], [-0.9, 9.19, 24.29], [4.74, 5.58, 24.3], [1.18, 10.6, 24.55], [1.39, 13.01, 24.5], [-0.24, 10.29, 47.5], [-1.41, 12.2, 46.67], [-1.4, 12.21, 44.23], [0.87, 12.21, 43.36], [0.87, 12.21, 40.91], [-0.31, 10.31, 40.04], [-0.29, 10.3, 37.6], [-1.46, 12.21, 36.73], [-1.43, 12.21, 34.28], [0.84, 12.21, 33.41], [0.81, 12.22, 30.99], [-0.38, 10.32, 30.13], [-0.38, 10.46, 27.69], [-1.6, 12.27, 26.57], [-0.24, 10.29, 49.04], [-0.25, 6.48, 47.5], [-1.42, 8.39, 46.67], [-1.41, 8.39, 44.23], [0.85, 8.4, 43.36], [0.86, 8.4, 40.91], [-0.33, 6.49, 40.04], [-0.3, 6.49, 37.6], [-1.47, 8.4, 36.73], [-1.44, 8.4, 34.28], [0.83, 8.4, 33.41], [0.84, 8.4, 30.94], [-0.34, 6.51, 30.03], [-0.37, 6.45, 27.54], [-1.45, 8.52, 26.76], [-0.25, 6.47, 49.04], [3.2, 8.39, 47.5], [2.03, 10.29, 46.67], [2.04, 10.3, 44.23], [-2.58, 10.3, 43.36], [-2.58, 10.3, 40.91], [3.12, 8.4, 40.04], [3.15, 8.4, 37.6], [1.98, 10.31, 36.73], [2.01, 10.3, 34.28], [-2.61, 10.31, 33.41], [4.25, 10.3, 30.98], [3.12, 8.39, 30.03], [3.1, 8.36, 27.54], [1.89, 10.28, 26.84], [3.2, 8.38, 49.04], [-0.26, 2.67, 47.5], [5.45, 4.57, 46.67], [5.46, 4.58, 44.23], [0.84, 4.58, 43.36], [0.84, 4.58, 40.91], [-0.34, 2.68, 40.04], [-0.31, 2.68, 37.6], [5.41, 4.59, 36.73], [5.43, 4.58, 34.28], [0.82, 4.59, 33.41], [0.78, 4.56, 30.94], [-0.38, 2.67, 29.93], [-0.33, 2.67, 27.37], [5.31, 4.6, 26.56], [-0.26, 2.66, 49.04], [3.19, 4.57, 47.5], [2.02, 6.48, 46.67], [2.03, 6.49, 44.23], [4.29, 6.49, 43.36], [4.29, 6.49, 40.91], [3.11, 4.59, 40.04], [3.14, 4.58, 37.6], [1.97, 6.49, 36.73], [2.0, 6.49, 34.28], [4.27, 6.49, 33.41], [4.3, 6.51, 30.97], [3.09, 4.59, 30.21], [3.23, 4.51, 27.83], [1.98, 6.33, 26.89], [3.19, 4.57, 49.04], [3.21, 12.2, 47.5], [5.44, 0.76, 46.67], [5.45, 0.77, 44.23], [0.83, 0.77, 43.36], [0.83, 0.77, 40.91], [3.14, 12.21, 40.04], [3.16, 12.21, 37.6], [5.4, 0.77, 36.73], [5.42, 0.77, 34.28], [0.8, 0.77, 33.41], [0.78, 0.8, 30.96], [3.09, 12.22, 30.16], [3.16, 12.11, 27.74], [5.26, 0.58, 26.84], [3.21, 12.19, 49.04], [3.18, 0.76, 47.5], [2.0, 2.67, 46.67], [2.01, 2.67, 44.23], [4.28, 2.68, 43.36], [4.28, 2.68, 40.91], [3.1, 0.77, 40.04], [3.13, 0.77, 37.6], [1.96, 2.68, 36.73], [1.98, 2.68, 34.28], [4.25, 2.68, 33.41], [4.29, 2.66, 30.97], [3.05, 0.79, 30.11], [2.99, 0.72, 27.68], [2.07, 2.72, 26.76], [3.18, 0.75, 49.04]], "relaxed_positions_A": [[0.32, 2.67, 6.96], [6.6, 0.43, 8.07], [2.09, 3.53, 8.11], [2.6, 5.79, 7.64], [3.68, 2.46, 9.5], [-0.52, 3.2, 9.38], [3.42, 0.07, 9.62], [-0.51, 5.88, 9.85], [2.89, 5.98, 11.59], [2.58, 3.35, 11.75], [3.47, 13.34, 11.75], [0.11, 2.38, 11.87], [-0.72, 5.72, 13.7], [3.44, 0.0, 13.85], [-0.85, 3.34, 13.85], [3.76, 2.62, 14.01], [0.32, 2.62, 15.81], [0.0, 0.0, 15.97], [2.59, 3.34, 15.97], [2.72, 5.72, 16.12], [3.57, 2.38, 17.93], [-0.85, 3.34, 18.08], [3.44, 0.0, 18.08], [-0.53, 5.96, 18.23], [2.87, 5.99, 20.06], [2.43, 3.34, 20.09], [-3.39, 13.29, 20.21], [0.01, 2.33, 20.29], [-0.74, 5.75, 22.12], [3.6, 0.35, 22.19], [5.88, 3.35, 22.21], [3.53, 2.93, 22.46], [0.11, 2.45, 24.03], [-2.71, 13.15, 24.45], [2.18, 3.52, 24.4], [2.09, 5.96, 24.51], [-1.38, 9.34, 6.96], [4.9, 7.11, 8.07], [0.39, 10.2, 8.11], [0.9, 12.47, 7.64], [1.98, 9.13, 9.5], [-2.22, 9.88, 9.38], [1.72, 6.74, 9.62], [-2.21, 12.56, 9.85], [1.19, 12.65, 11.59], [0.88, 10.02, 11.75], [5.17, 6.67, 11.75], [-1.59, 9.06, 11.87], [-2.42, 12.39, 13.7], [1.74, 6.67, 13.85], [-2.55, 10.01, 13.85], [2.06, 9.3, 14.01], [-1.38, 9.3, 15.81], [-1.7, 6.67, 15.97], [0.89, 10.01, 15.97], [1.02, 12.39, 16.12], [1.87, 9.05, 17.93], [-2.55, 10.01, 18.08], [1.74, 6.67, 18.08], [-2.23, 12.63, 18.23], [1.23, 12.55, 20.04], [1.01, 9.87, 20.32], [5.16, 6.69, 20.18], [-1.53, 9.06, 20.4], [-2.11, 12.36, 22.03], [1.55, 7.13, 22.03], [-2.32, 10.03, 22.46], [2.25, 9.57, 22.67], [-0.91, 9.17, 24.31], [4.71, 5.58, 24.3], [1.17, 10.62, 24.56], [1.41, 13.02, 24.49], [-0.24, 10.29, 47.48], [-1.41, 12.2, 46.65], [-1.4, 12.21, 44.21], [0.87, 12.21, 43.34], [0.87, 12.21, 40.9], [-0.31, 10.31, 40.03], [-0.28, 10.31, 37.58], [-1.45, 12.21, 36.71], [-1.43, 12.21, 34.26], [0.84, 12.21, 33.4], [0.82, 12.23, 30.98], [-0.38, 10.33, 30.12], [-0.37, 10.48, 27.7], [-1.59, 12.27, 26.54], [-0.23, 10.29, 49.02], [-0.25, 6.48, 47.48], [-1.42, 8.39, 46.65], [-1.41, 8.39, 44.21], [0.86, 8.4, 43.34], [0.86, 8.4, 40.9], [-0.32, 6.49, 40.03], [-0.3, 6.49, 37.58], [-1.47, 8.4, 36.71], [-1.44, 8.4, 34.26], [0.83, 8.4, 33.4], [0.84, 8.41, 30.93], [-0.35, 6.52, 30.03], [-0.37, 6.43, 27.55], [-1.44, 8.52, 26.8], [-0.25, 6.48, 49.02], [3.2, 8.39, 47.48], [2.03, 10.3, 46.65], [2.04, 10.3, 44.21], [-2.58, 10.3, 43.34], [-2.58, 10.31, 40.9], [3.13, 8.4, 40.03], [3.15, 8.4, 37.58], [1.98, 10.31, 36.71], [2.01, 10.31, 34.26], [-2.61, 10.31, 33.4], [4.25, 10.3, 30.97], [3.12, 8.39, 30.03], [3.1, 8.36, 27.55], [1.9, 10.29, 26.85], [3.2, 8.38, 49.02], [-0.26, 2.67, 47.48], [5.45, 4.58, 46.65], [5.46, 4.58, 44.21], [0.84, 4.58, 43.34], [0.84, 4.59, 40.9], [-0.34, 2.68, 40.03], [-0.31, 2.68, 37.58], [5.41, 4.59, 36.71], [5.44, 4.59, 34.26], [0.82, 4.59, 33.4], [0.77, 4.56, 30.92], [-0.39, 2.66, 29.92], [-0.32, 2.67, 27.37], [5.32, 4.59, 26.52], [-0.26, 2.66, 49.02], [3.19, 4.57, 47.48], [2.02, 6.48, 46.65], [2.03, 6.49, 44.21], [4.29, 6.49, 43.34], [4.29, 6.49, 40.9], [3.11, 4.59, 40.03], [3.14, 4.59, 37.58], [1.97, 6.49, 36.71], [2.0, 6.49, 34.26], [4.27, 6.49, 33.4], [4.29, 6.51, 30.97], [3.08, 4.59, 30.2], [3.25, 4.51, 27.83], [1.97, 6.32, 26.91], [3.19, 4.57, 49.02], [3.21, 12.2, 47.48], [5.44, 0.76, 46.65], [5.45, 0.77, 44.21], [0.83, 0.77, 43.34], [0.83, 0.77, 40.9], [3.14, 12.21, 40.03], [3.16, 12.21, 37.58], [5.4, 0.77, 36.71], [5.42, 0.77, 34.26], [0.81, 0.77, 33.4], [0.78, 0.81, 30.96], [3.08, 12.22, 30.15], [3.18, 12.12, 27.74], [5.26, 0.59, 26.85], [3.22, 12.2, 49.02], [3.18, 0.76, 47.48], [2.01, 2.67, 46.65], [2.02, 2.67, 44.21], [4.28, 2.68, 43.34], [4.28, 2.68, 40.9], [3.1, 0.77, 40.03], [3.13, 0.77, 37.58], [1.96, 2.68, 36.71], [1.99, 2.68, 34.26], [4.26, 2.68, 33.4], [4.29, 2.67, 30.96], [3.05, 0.79, 30.11], [2.99, 0.71, 27.69], [2.08, 2.71, 26.75], [3.18, 0.76, 49.02]], "largest_force_eV_per_A": 0.027}, "notes_on_the_results": {"warnings": ["Alone, the slab of Ge has states deep in its gap, as a face that isn't fully reconstructed does. Its bare levels, the dipole and the work may therefore be far from a real surface's, and so may the line-up where the crystals hardly bond.", "The joined cell has next to no gap in r²SCAN, so the offsets depend on how the states there are filled.", "The joined cell has rearranged, moving an atom of Ag in AgAlSe₂ by 1.2 Å, and another search could end elsewhere."]}, "run_times": ["structure search with the learned potential PET-MAD and D3 (177 atoms): 429 s on 16 vCPUs (AMD EPYC).", "r²SCAN+rVV10 potentials and edges of a bulk crystal in our DFT code, 2 runs (2 to 8 atoms): 3 to 6 s each on 16 vCPUs (AMD EPYC).", "HSE06 band edges of a bulk crystal in our DFT code, 2 runs (2 to 8 atoms): 4 to 9 s each on 16 vCPUs (AMD EPYC).", "r²SCAN+rVV10 relaxation of a slab in our DFT code, 3 runs (72 to 177 atoms): 69 to 1,033 s each on 16 vCPUs (AMD EPYC, Intel Xeon).", "r²SCAN+rVV10 single point of a slab in our DFT code, 3 runs (72 to 177 atoms): 62 to 341 s each on 16 vCPUs (AMD EPYC, Intel Xeon)."]}